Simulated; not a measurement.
{"formula": "CaRh6GeAs3", "space_group": "P-6m2", "property": "plasma frequency and Fermi velocity", "method": {"name": "r²SCAN", "program": "The DFT code and BoltzTraP2 26.3.1", "known_error": "In our tests on 28 metals, its plasma frequencies missed the measured ones by 13% in the median and were mostly too high, most of all in the magnets Fe and FeSn, at 1.7 and 2.6 times the measured."}, "notes": ["BoltzTraP2 interpolated the bands from 273 irreducible k-points. The sums over the Fermi surface are at 300 K, without spin–orbit coupling. The plasma frequency is Drude's, unscreened. All electrons are taken to have one mean free path λ, which isn't calculated. Correlations that make electrons heavier are left out."], "structure": {"cell": {"a": 7.217, "c": 3.77}, "sites": [["Ca", "1a", 0, 0, 0], ["Rh", "3j", 0.536, 0.464, 0], ["Rh", "3k", 0.2002, 0.7998, 0.5], ["Ge", "1c", "1/3", "2/3", 0], ["As", "3k", 0.8114, 0.1886, 0.5]], "relaxed_in": "r²SCAN", "starting_structure": "a guess, made by putting other elements into another crystal's structure, and relaxing or resizing it with learned potentials"}, "values": {"plasma_frequency_eV": 2.96, "rms_fermi_velocity_1e5_m_per_s": 3.34, "resistivity_times_mean_free_path_1e-16_ohm_m2": 20.4, "lowest_plasma_frequency_eV": 2.75, "highest_plasma_frequency_eV": 3.06, "resistivity_times_mean_free_path_along_best_axis_1e-16_ohm_m2": 19.3, "resistivity_times_mean_free_path_along_worst_axis_1e-16_ohm_m2": 23.0}, "ground_state": {"method": "r²SCAN", "program": "dft", "energy_above_hull_meV_per_atom": 0, "magnetic_order": "none"}, "notes_on_the_results": {"notes": ["The plasma frequency is 3.06 eV in the ab plane and 2.75 along c, with a root mean square of 2.96. On their own k-mesh, these sums have 0.47 states per eV and atom at the Fermi level.", "The resistivity times λ is 19.3 × 10⁻¹⁶ Ω m² in the ab plane and 23.0 along c, with a harmonic mean of 20.4."]}, "run_times": {"this_property": ["r²SCAN single point with band energies (11 atoms, 396 k-points, bands at 56 k-points): 44 s on 4 vCPUs (Intel Xeon).", "r²SCAN single point with band energies, 4 runs (11 atoms, 396 k-points): from 32 s (bands at 108 k-points) to 59 s (bands at 320 k-points) on 16 vCPUs (Intel Xeon), summing to 3.2 min.", "BoltzTraP2, band interpolation and Boltzmann transport, 3 runs (11 atoms, 5 bands): from 3 s (56 irreducible k-points) to 4 s (273 irreducible k-points) on 4 vCPUs (AMD EPYC), summing to 10 s.", "Together these used 54 vCPU-minutes."]}}